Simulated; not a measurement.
{"series": "The 180° wall on (010), with the tetragonal pattern kept and the polar layers in register, moving so that each oxygen stays within its own tetrahedron of cations, in bulk Hf₀.₅Zr₀.₅O₂ (ordered, in planes that alternate along c) that is strained across its polar axis", "what_changes": "the biaxial strain", "about": "These values are gathered from the members' own records, and the series may have further members that aren't given here. A pair of members is compared in the methods that have both. The methods disagree on it if two put it in opposite orders, each by more than any stated margin, and it's otherwise too close to tell if one is within that margin. Signs are counted likewise. A percentage is null where the mean size is within the margin. Agreement between methods doesn't show that they're right.", "quantities": [{"quantity": "the wall's energy, in mJ/m²", "methods_and_checks": ["Plane-wave PAW DFT at 0 K in the DFT code. r²SCAN+rVV10, r²SCAN and PBEsol each have their own structures, and the LDA and HSE06 are single points on the first's, scaled to their own lattices. No directly measured wall energy was found to check these against."], "members": [{"member": "−3%", "r²SCAN+rVV10": 445.0, "r²SCAN": 439.2, "PBEsol": 403.8, "LDA": 379.8, "HSE06": 408.9}, {"member": "−2%", "r²SCAN+rVV10": 431.6, "r²SCAN": 420.9, "PBEsol": 396.2, "LDA": 385.2, "HSE06": 398.1}, {"member": "−1%", "r²SCAN+rVV10": 410.1, "r²SCAN": 380.7, "PBEsol": 388.6, "LDA": 425.9, "HSE06": 372.3}, {"member": "0%", "r²SCAN+rVV10": 368.6, "r²SCAN": 337.5, "PBEsol": 351.4, "LDA": 394.6, "HSE06": 329.4}, {"member": "+1%", "r²SCAN+rVV10": 322.6, "r²SCAN": 289.6, "PBEsol": 309.0, "LDA": 357.9, "HSE06": 281.8}, {"member": "+2%", "r²SCAN+rVV10": 251.2, "r²SCAN": 205.2, "PBEsol": 231.2, "LDA": 299.7, "HSE06": 191.1}], "agreement": {"margin": 2.0, "all methods": {"on_each_member's_sign": {"agree": 6, "disagree": 0}, "on_each_pair's_order": {"agree": 10, "disagree": 5}}, "r²SCAN against r²SCAN+rVV10": {"on_each_member's_sign": {"agree": 6, "disagree": 0}, "on_each_pair's_order": {"agree": 15, "disagree": 0}, "mean_difference": -26.0, "mean_absolute_difference_as_percent_of_the_mean_size": 7.0, "mean_absolute_difference_in_changes_between_members_as_percent_of_their_mean_size": 20.2}, "PBEsol against r²SCAN+rVV10": {"on_each_member's_sign": {"agree": 6, "disagree": 0}, "on_each_pair's_order": {"agree": 15, "disagree": 0}, "mean_difference": -24.8, "mean_absolute_difference_as_percent_of_the_mean_size": 6.7, "mean_absolute_difference_in_changes_between_members_as_percent_of_their_mean_size": 14.5}, "LDA against r²SCAN+rVV10": {"on_each_member's_sign": {"agree": 6, "disagree": 0}, "on_each_pair's_order": {"agree": 10, "disagree": 5}, "mean_difference": 2.33, "mean_absolute_difference_as_percent_of_the_mean_size": 10.6, "mean_absolute_difference_in_changes_between_members_as_percent_of_their_mean_size": 61.6}, "HSE06 against r²SCAN+rVV10": {"on_each_member's_sign": {"agree": 6, "disagree": 0}, "on_each_pair's_order": {"agree": 15, "disagree": 0}, "mean_difference": -41.3, "mean_absolute_difference_as_percent_of_the_mean_size": 11.1, "mean_absolute_difference_in_changes_between_members_as_percent_of_their_mean_size": 11.1}}}, {"quantity": "the barrier to one step of the whole wall, in mJ/m²", "methods_and_checks": ["Plane-wave PAW DFT at 0 K in the DFT code. r²SCAN+rVV10, r²SCAN and PBEsol each have their own structures, and the LDA and HSE06 are single points on the first's, scaled to their own lattices. These barriers are for a periodic cell, and none has been checked against a measurement. In AlN eight defects' effects on one changed by 100% of their mean size, on average, in a cell of twice the area."], "members": [{"member": "−3%", "note": "The LDA's value may leave out a well halfway through the step.", "r²SCAN+rVV10": 44.5, "r²SCAN": 33.1, "PBEsol": 51.9, "LDA": 79.6, "HSE06": 41.7}, {"member": "−2%", "note": "The LDA's value may leave out a well halfway through the step.", "r²SCAN+rVV10": 35.3, "r²SCAN": 24.1, "PBEsol": 38.5, "LDA": 68.7, "HSE06": 29.1}, {"member": "−1%", "note": "The LDA's value may leave out a well halfway through the step.", "r²SCAN+rVV10": 29.5, "r²SCAN": 35.4, "PBEsol": 24.4, "LDA": 8.6, "HSE06": 27.3}, {"member": "0%", "note": "The LDA's value may leave out a well halfway through the step.", "r²SCAN+rVV10": 42.5, "r²SCAN": 47.7, "PBEsol": 38.2, "LDA": 23.6, "HSE06": 43.3}, {"member": "+1%", "note": "The LDA's value may leave out a well halfway through the step.", "r²SCAN+rVV10": 56.3, "r²SCAN": 61.8, "PBEsol": 54.1, "LDA": 43.2, "HSE06": 60.7}, {"member": "+2%", "note": "A slid wall can step more cheaply by first undoing its slide. The LDA's value may leave out a well halfway through the step.", "r²SCAN": 106.8, "PBEsol": 102.9, "LDA": 85.9, "HSE06": 113.2}]}]}